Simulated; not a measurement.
{"formula": "LaAgAs", "space_group": "P6_3/mmc", "property": "Bader charges", "method": {"name": "r²SCAN, with Bader's analysis of the density", "program": "our DFT code", "known_error": "In our tests on over 100 crystals, our DFT code's and VASP's mean charges of an element differed by 0.01 e in the median, and by about 0.3 e at most, in perchlorates, where our DFT code's match a calculation with all the electrons."}, "notes": ["A Bader charge is not an oxidation state: in a salt it's usually smaller, and in an alloy it also counts how the atoms share the space.", "Our own script averages the atoms' charges, and gives any maximum of the density on a bond between two like atoms of a non-metal or metalloid to those atoms.", "Electrons between the atoms, as in an electride, count as an atom's unless the density has a maximum there."], "caution": "The crystal's structure or ground state is in some doubt; see the notes after the results.", "values": {"mean_charges_e": {"La": 1.52, "Ag": -0.43, "As": -1.09}, "mean_basin_volumes_Å3": {"La": 23.5, "Ag": 22.0, "As": 26.3}}, "structure": {"cell": {"a": 4.439, "c": 8.413}, "sites": [["La", "2a", 0, 0, 0], ["Ag", "2c", "1/3", "2/3", 0.25], ["As", "2d", "1/3", "2/3", 0.75]], "relaxed_in": "r²SCAN", "starting_structure": "a guess, made by putting other elements into a known structure and scaling its cell"}, "ground_state": {"method": "r²SCAN", "program": "our DFT code", "energy_above_hull_meV_per_atom": 305, "magnetic_order": "ferromagnetic", "kind_of_order_is_decided_in_this_method": false}, "notes_on_the_results": {"notes": ["The remaining notes are on the crystal's structure and ground state.", "The magnetic order is undecided, since the lowest states are too close to rank with confidence. DFT often gives a metal weak moments that the real one lacks, so this one's may not be real."]}, "run_times": {"this_property": ["Our DFT code, r²SCAN single point with Bader charges (6 atoms, 726 k-points, spin-polarised): 41 s on 4 vCPUs (AMD EPYC)."]}}